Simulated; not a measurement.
{"series": "Whole layers on Cu(111)", "what_changes": "the metal", "about": "These values are gathered from the members' own records, and the series may have further members that aren't given here. A pair of members is compared in the methods that have both. The methods disagree on it if two put it in opposite orders, each by more than any stated margin, and it's otherwise too close to tell if one is within that margin. Signs are counted likewise. A percentage is null where the mean size is within the margin. Agreement between methods doesn't show that they're right.", "quantities": [{"quantity": "layer 1's energy per atom over the bulk metal, in eV", "methods_and_checks": ["Slab DFT in our DFT code, on pseudomorphic layers in the face's smallest cell, whose stacking r²SCAN+rVV10 chose and each method relaxed (VASP's values are single points). A negative first layer wets. This method missed our own mark against measurements. In r²SCAN+rVV10 the first layer's sign gave the observed growth in 29 of 35 pairs, and wrongly said 'wets' in 1 and 'does not wet' in 5, while guessing that metals alone are wetted gets 29. Most of the latter misses are cobalt's. Real growth needn't be in equilibrium, and no nitride or carbide was among those pairs. On twelve of their own faces, metals' layers, which should be zero, were within 0.04 eV of it (about 1% of their cohesive energies). The smallest cell can hold a layer that isn't stable. "], "members": [{"member": "Co", "r²SCAN+rVV10": 0.45, "PBEsol": 0.56, "rev-vdW-DF2": 0.57, "RPBE": 0.53}, {"member": "Fe", "r²SCAN+rVV10": 0.54, "PBEsol": 0.62, "rev-vdW-DF2": 0.61, "RPBE": 0.56}, {"member": "Ir", "note": "Its own record lists doubts.", "r²SCAN+rVV10": 0.51, "PBEsol": 0.49, "rev-vdW-DF2": 0.48, "RPBE": 0.36}, {"member": "Ni", "note": "Its own record lists doubts.", "r²SCAN+rVV10": 0.29, "PBEsol": 0.26, "rev-vdW-DF2": 0.26, "RPBE": 0.26}, {"member": "Os", "r²SCAN+rVV10": 1.16, "PBEsol": 1.13, "rev-vdW-DF2": 1.1, "RPBE": 1.0}, {"member": "Pd", "note": "Its own record lists doubts.", "r²SCAN+rVV10": 0.0, "PBEsol": -0.04, "rev-vdW-DF2": -0.03, "RPBE": -0.1}, {"member": "Re", "r²SCAN+rVV10": 1.18, "PBEsol": 1.14, "rev-vdW-DF2": 1.12, "RPBE": 1.03}, {"member": "Rh", "r²SCAN+rVV10": 0.38, "PBEsol": 0.4, "rev-vdW-DF2": 0.4, "RPBE": 0.31}, {"member": "Ru", "r²SCAN+rVV10": 0.94, "PBEsol": 0.94, "rev-vdW-DF2": 0.93, "RPBE": 0.86}, {"member": "V", "note": "Its own record lists doubts.", "r²SCAN+rVV10": 0.82, "PBEsol": 0.78, "rev-vdW-DF2": 0.8, "RPBE": 0.83}, {"member": "Zn", "r²SCAN+rVV10": -0.38, "PBEsol": -0.36, "rev-vdW-DF2": -0.32, "RPBE": -0.29}], "agreement": {"margin": 0.04, "PBEsol against r²SCAN+rVV10": {"on_each_member's_sign": {"agree": 10, "disagree": 0, "too_close_to_tell": 1}, "on_each_pair's_order": {"agree": 52, "disagree": 1, "too_close_to_tell": 2}, "mean_difference": 0.00273, "mean_absolute_difference_as_percent_of_the_mean_size": 6.5, "mean_absolute_difference_in_changes_between_members_as_percent_of_their_mean_size": 10.0}, "rev-vdW-DF2 against r²SCAN+rVV10": {"on_each_member's_sign": {"agree": 10, "disagree": 0, "too_close_to_tell": 1}, "on_each_pair's_order": {"agree": 51, "disagree": 1, "too_close_to_tell": 3}, "mean_difference": 0.00273, "mean_absolute_difference_as_percent_of_the_mean_size": 7.7, "mean_absolute_difference_in_changes_between_members_as_percent_of_their_mean_size": 11.8}, "RPBE against r²SCAN+rVV10": {"on_each_member's_sign": {"agree": 10, "disagree": 0, "too_close_to_tell": 1}, "on_each_pair's_order": {"agree": 50, "disagree": 1, "too_close_to_tell": 4}, "mean_difference": -0.0491, "mean_absolute_difference_as_percent_of_the_mean_size": 14.1, "mean_absolute_difference_in_changes_between_members_as_percent_of_their_mean_size": 19.2}}}, {"quantity": "layer 2's energy per atom over the bulk metal, in eV", "methods_and_checks": ["Slab DFT in our DFT code, on pseudomorphic layers in the face's smallest cell, whose stacking r²SCAN+rVV10 chose and each method relaxed (VASP's values are single points). A negative first layer wets. This method missed our own mark against measurements. In r²SCAN+rVV10 the first layer's sign gave the observed growth in 29 of 35 pairs, and wrongly said 'wets' in 1 and 'does not wet' in 5, while guessing that metals alone are wetted gets 29. Most of the latter misses are cobalt's. Real growth needn't be in equilibrium, and no nitride or carbide was among those pairs. On twelve of their own faces, metals' layers, which should be zero, were within 0.04 eV of it (about 1% of their cohesive energies). The smallest cell can hold a layer that isn't stable. "], "members": [{"member": "Co", "r²SCAN+rVV10": -0.1, "PBEsol": -0.15, "rev-vdW-DF2": -0.14, "RPBE": -0.13}, {"member": "Fe", "r²SCAN+rVV10": 0.02, "PBEsol": 0.09, "rev-vdW-DF2": 0.06, "RPBE": 0.02}, {"member": "Ir", "note": "Its own record lists doubts.", "r²SCAN+rVV10": 0.75, "PBEsol": 0.68, "rev-vdW-DF2": 0.59, "RPBE": 0.44}, {"member": "Ni", "note": "Its own record lists doubts.", "r²SCAN+rVV10": -0.01, "PBEsol": 0.05, "rev-vdW-DF2": 0.05, "RPBE": 0.03}, {"member": "Os", "r²SCAN+rVV10": 0.7, "PBEsol": 0.63, "rev-vdW-DF2": 0.52, "RPBE": 0.33}, {"member": "Pd", "note": "Its own record lists doubts.", "r²SCAN+rVV10": 0.42, "PBEsol": 0.39, "rev-vdW-DF2": 0.34, "RPBE": 0.3}, {"member": "Re", "r²SCAN+rVV10": 0.75, "PBEsol": 0.7, "rev-vdW-DF2": 0.55, "RPBE": 0.32}, {"member": "Rh", "r²SCAN+rVV10": 0.34, "PBEsol": 0.29, "rev-vdW-DF2": 0.25, "RPBE": 0.19}, {"member": "Ru", "r²SCAN+rVV10": 0.29, "PBEsol": 0.23, "rev-vdW-DF2": 0.17, "RPBE": 0.06}, {"member": "V", "note": "Its own record lists doubts.", "r²SCAN+rVV10": 0.07, "PBEsol": 0.06, "rev-vdW-DF2": 0.02, "RPBE": -0.01}, {"member": "Zn", "r²SCAN+rVV10": -0.08, "PBEsol": -0.08, "rev-vdW-DF2": -0.07, "RPBE": -0.07}], "agreement": {"margin": 0.04, "PBEsol against r²SCAN+rVV10": {"on_each_member's_sign": {"agree": 9, "disagree": 0, "too_close_to_tell": 2}, "on_each_pair's_order": {"agree": 50, "disagree": 0, "too_close_to_tell": 5}, "mean_difference": -0.0236, "mean_absolute_difference_as_percent_of_the_mean_size": 14.7, "mean_absolute_difference_in_changes_between_members_as_percent_of_their_mean_size": 13.9}, "rev-vdW-DF2 against r²SCAN+rVV10": {"on_each_member's_sign": {"agree": 8, "disagree": 0, "too_close_to_tell": 3}, "on_each_pair's_order": {"agree": 49, "disagree": 0, "too_close_to_tell": 6}, "mean_difference": -0.0736, "mean_absolute_difference_as_percent_of_the_mean_size": 29.2, "mean_absolute_difference_in_changes_between_members_as_percent_of_their_mean_size": 26.8}, "RPBE against r²SCAN+rVV10": {"on_each_member's_sign": {"agree": 8, "disagree": 0, "too_close_to_tell": 3}, "on_each_pair's_order": {"agree": 45, "disagree": 0, "too_close_to_tell": 10}, "mean_difference": -0.152, "mean_absolute_difference_as_percent_of_the_mean_size": 50.1, "mean_absolute_difference_in_changes_between_members_as_percent_of_their_mean_size": 48.9}}}, {"quantity": "the first layer buried under the substrate's top one, over lying on it, in eV per atom", "methods_and_checks": ["Slab DFT in our DFT code, on pseudomorphic layers in the face's smallest cell, whose stacking r²SCAN+rVV10 chose and each method relaxed (VASP's values are single points). A negative first layer wets. This method missed our own mark against measurements. In r²SCAN+rVV10 the first layer's sign gave the observed growth in 29 of 35 pairs, and wrongly said 'wets' in 1 and 'does not wet' in 5, while guessing that metals alone are wetted gets 29. Most of the latter misses are cobalt's. Real growth needn't be in equilibrium, and no nitride or carbide was among those pairs. On twelve of their own faces, metals' layers, which should be zero, were within 0.04 eV of it (about 1% of their cohesive energies). The smallest cell can hold a layer that isn't stable. "], "members": [{"member": "Co", "r²SCAN+rVV10": -0.17, "PBEsol": -0.2, "rev-vdW-DF2": -0.2, "RPBE": -0.19, "r²SCAN+rVV10 in VASP": -0.17}, {"member": "Fe", "r²SCAN+rVV10": -0.18, "PBEsol": -0.25, "rev-vdW-DF2": -0.25, "RPBE": -0.24}, {"member": "Ir", "note": "Its own record lists doubts.", "r²SCAN+rVV10": 0.09, "PBEsol": 0.08, "rev-vdW-DF2": 0.03, "RPBE": 0.03, "r²SCAN+rVV10 in VASP": 0.09}, {"member": "Ni", "note": "Its own record lists doubts.", "r²SCAN+rVV10": -0.18, "PBEsol": -0.21, "rev-vdW-DF2": -0.21, "RPBE": -0.19}, {"member": "Os", "r²SCAN+rVV10": 0.04, "PBEsol": 0.02, "rev-vdW-DF2": -0.02, "RPBE": -0.04}, {"member": "Pd", "note": "Its own record lists doubts.", "r²SCAN+rVV10": 0.13, "PBEsol": 0.12, "rev-vdW-DF2": 0.07, "RPBE": 0.1}, {"member": "Re", "r²SCAN+rVV10": 0.02, "PBEsol": -0.01, "rev-vdW-DF2": -0.04, "RPBE": -0.07}, {"member": "Rh", "r²SCAN+rVV10": -0.02, "PBEsol": -0.05, "rev-vdW-DF2": -0.09, "RPBE": -0.07}, {"member": "Ru", "r²SCAN+rVV10": -0.06, "PBEsol": -0.09, "rev-vdW-DF2": -0.13, "RPBE": -0.13}, {"member": "V", "note": "Its own record lists doubts.", "r²SCAN+rVV10": -0.35, "PBEsol": -0.35, "rev-vdW-DF2": -0.39, "RPBE": -0.41}, {"member": "Zn", "r²SCAN+rVV10": 0.32, "PBEsol": 0.3, "rev-vdW-DF2": 0.28, "RPBE": 0.25}], "agreement": {"margin": 0.04, "PBEsol against r²SCAN+rVV10": {"on_each_member's_sign": {"agree": 8, "disagree": 0, "too_close_to_tell": 3}, "on_each_pair's_order": {"agree": 48, "disagree": 0, "too_close_to_tell": 7}, "mean_difference": -0.0255, "mean_absolute_difference_as_percent_of_the_mean_size": 17.9, "mean_absolute_difference_in_changes_between_members_as_percent_of_their_mean_size": 8.8}, "rev-vdW-DF2 against r²SCAN+rVV10": {"on_each_member's_sign": {"agree": 7, "disagree": 0, "too_close_to_tell": 4}, "on_each_pair's_order": {"agree": 48, "disagree": 0, "too_close_to_tell": 7}, "mean_difference": -0.0536, "mean_absolute_difference_as_percent_of_the_mean_size": 37.8, "mean_absolute_difference_in_changes_between_members_as_percent_of_their_mean_size": 8.3}, "RPBE against r²SCAN+rVV10": {"on_each_member's_sign": {"agree": 7, "disagree": 0, "too_close_to_tell": 4}, "on_each_pair's_order": {"agree": 47, "disagree": 0, "too_close_to_tell": 8}, "mean_difference": -0.0545, "mean_absolute_difference_as_percent_of_the_mean_size": 38.5, "mean_absolute_difference_in_changes_between_members_as_percent_of_their_mean_size": 13.6}, "r²SCAN+rVV10 in VASP against r²SCAN+rVV10": {"on_each_member's_sign": {"agree": 2, "disagree": 0}, "on_each_pair's_order": {"agree": 1, "disagree": 0}, "mean_difference": 0.0, "mean_absolute_difference_as_percent_of_the_mean_size": 0.0, "mean_absolute_difference_in_changes_between_members_as_percent_of_their_mean_size": 0.0}}}]}